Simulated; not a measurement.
{"formula": "ScTiRh6", "space_group": "P4/mmm", "property": "Bader charges", "method": {"name": "r²SCAN, with Bader's analysis of the density", "program": "our DFT code", "known_error": "In our tests on over 100 crystals, our DFT code's and VASP's mean charges of an element differed by 0.01 e in the median, and by about 0.3 e at most, in perchlorates, where our DFT code's match a calculation with all the electrons."}, "notes": ["Sites are numbered by element in the order of the structure's list, and are given only where an element's atoms differ by 0.05 e or more.", "A Bader charge is not an oxidation state: in a salt it's usually smaller, and in an alloy it also counts how the atoms share the space.", "Our own script averages the atoms' charges, and gives any maximum of the density on a bond between two like atoms of a non-metal or metalloid to those atoms.", "Electrons between the atoms, as in an electride, count as an atom's unless the density has a maximum there."], "values": {"mean_charges_e": {"Sc": 1.61, "Ti": 1.57, "Rh": -0.53}, "charges_of_unlike_sites_e": {"Rh1": -0.59, "Rh2": -0.46, "Rh3": -0.53}, "mean_basin_volumes_Å3": {"Sc": 9.2, "Ti": 8.8, "Rh": 16.2}}, "structure": {"cell": {"a": 3.859, "c": 7.723}, "sites": [["Sc", "1a", 0, 0, 0], ["Ti", "1b", 0, 0, 0.5], ["Rh", "1c", 0.5, 0.5, 0], ["Rh", "1d", 0.5, 0.5, 0.5], ["Rh", "4i", 0, 0.5, 0.2594]], "relaxed_in": "r²SCAN", "starting_structure": "a guess, made by putting other elements into another crystal's structure, and relaxing or resizing it with learned potentials"}, "ground_state": {"method": "r²SCAN", "program": "our DFT code", "energy_above_hull_meV_per_atom": 1, "magnetic_order": "none"}, "run_times": {"this_property": ["Our DFT code, r²SCAN single point with Bader charges (8 atoms, 810 k-points): 26 s on 4 vCPUs (AMD EPYC)."]}}